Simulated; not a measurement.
{"material": "Fd-3m Ge(100) on P4/nmm SrTiN₂(001)", "family": "junctions of semiconductors and insulators", "design": {"substrate": "SrTiN2", "film": "Ge", "fit": 1}, "method": "One abrupt interface between two stoichiometric slabs in vacuum, at 0 K, with the film strained to the substrate. Indices are on the axes of each space group's standard setting. Each crystal was relaxed beforehand in r²SCAN+rVV10 in VASP. The learned potential PET-MAD ranked its faces and endings, and with D3 chose the arrangement, and but for magnetic metals and some other magnets set the film's thinning and inner displacements and each slab's far face, which DFT holds as they are. r²SCAN+rVV10 in our DFT code (PAW, 480 eV, dipole correction) relaxed up to 6 Å on each side of the interface, and the same atoms of each slab alone, for up to three pairs of endings. The values are those of the pair with the highest work of separation less the cost of its two cuts, which is the potential's less what the bare slabs gain in DFT. Band edges are those of the unstrained bulk crystals in HSE06, plus any spin–orbit shift from r²SCAN in VASP, lined up by the atoms' potentials in each slab's middle, and followed to the interface along any field there.", "check_against_measurements": {"summary": "The valence offsets were compared with published measurements on 103 pairs, whatever face was measured, and the conduction offsets on 40, many of them derived from measured gaps. They were 0.91 and 0.93 eV off (root mean square). Half of the valence offsets were within 0.38 eV, but 19 missed by over 1 eV, and the worst by 3.9 eV. Sorted afterwards, those with a face that is said to be made neutral by a partly filled plane, or with a warning of a field, did no better than predicting no change, and those with a gap of over 6 eV were about 1.2 eV off. The work and the dipole are unchecked. About a fifth of the library was added after this comparison: most of its magnets, ordered alloys and semimetals, every crystal of over 24 atoms, and those with Pr, Nd or a noble gas.", "properties": {"valence offset": {"bar": "missed, with a mean error in a change of 0.92 eV, against a bar of 0.35 and 1.76 for predicting no change", "least_change_taken_as_resolved": "0.95 eV"}, "conduction offset": {"bar": "missed, with a mean error in a change of 0.70 eV, against a bar of 0.35 and 1.42 for predicting no change", "least_change_taken_as_resolved": "0.95 eV"}}}, "known_limit": "Our DFT code often warns that a k-mesh, which is shifted off Γ, lacks the crystal's symmetry. For 107 bulk crystals with that warning, the HSE06 gaps were within 0.1 eV of VASP's. Its effect on the slabs is untested.", "warnings": ["Nothing tests how far the two crystals would react in time, or whether this interface could be grown. Other faces, endings or oxygen contents can give very different values."], "caution": "Some of these results are doubtful; see the notes after them.", "substrate": {"formula": "SrTiN2", "space_group": "P4/nmm", "lattice_lengths_A": [3.877, 3.877, 7.692], "face": "(001)", "cells_in_the_ending": 1, "outer_planes_before_relaxing": "SrN, Ti at 1.9 Å, N₂ at 2.6 Å", "on_the_relaxed_bare_face": "each element's outermost atom lies at a depth of 0.0 Å for Sr, 0.1 Å for N and 1.9 Å for Ti", "hse06_gap_eV": 1.92, "r2scan_rvv10_gap_without_spin_orbit_coupling_eV": 1.15, "spin_orbit_coupling_included": true, "bare_ionisation_energy_eV": 3.2, "bare_electron_affinity_eV": 1.29}, "film": {"formula": "Ge", "space_group": "Fd-3m", "lattice_lengths_A": [5.658, 5.658, 5.658], "face": "(100)", "cells_in_the_ending": 1, "outer_planes_before_relaxing": "Ge, Ge at 1.4 Å, Ge at 2.8 Å", "note": "The lattice lengths are the unstrained crystal's, and the bare levels the strained film's.", "hse06_gap_eV": 0.67, "r2scan_rvv10_gap_without_spin_orbit_coupling_eV": 0.44, "spin_orbit_coupling_included": true, "bare_ionisation_energy_eV": 4.63, "bare_electron_affinity_eV": 3.96}, "fit": "1 cell of Ge(100) on 1 of SrTiN₂(001), with [01-1] along [100], in 15.0 Å² and 42 atoms; the film is strained by −3.1% and −3.1% in the plane and +2.9% along its normal", "values": {"valence_offset_eV": 2.04, "conduction_offset_eV": 0.8, "work_of_separation_J_per_m2": 1.83, "shortest_distance_across_A": 2.01, "interface_dipole_eV": 3.47, "alignment": "a broken gap (type III), with the lower conduction edge in SrTiN₂ and the higher valence edge in Ge"}, "standard_errors": {"valence_offset_eV": 0.2, "conduction_offset_eV": 0.2, "interface_dipole_eV": 0.2}, "definitions": {"valence_offset_eV": "The film's valence edge less the substrate's.", "conduction_offset_eV": "The film's conduction edge less the substrate's.", "work_of_separation_J_per_m2": "The energy to part the interface into two relaxed slabs, with the film still strained.", "shortest_distance_across_A": "The shortest distance between an atom of the substrate and one of the film.", "interface_dipole_eV": "How far joining raises the film's levels against the substrate's, from where a common vacuum level puts them.", "standard_errors": "Rough allowances for tied endings, a field in a slab, charge in r²SCAN's bands or a semimetal's gap on the k-mesh. They aren't statistical, and leave out the method's own error."}, "search": ["the learned potential PET-MAD, with D3's dispersion, relaxed 32 placings, and has a work of separation of 1.69 J/m² for this one", "SrTiN₂ ends, before relaxing and in one cell of its face, in SrN, Ti at 1.9 Å, N₂ at 2.6 Å", "Ge ends, before relaxing and in one cell of its face, in Ge, Ge at 1.4 Å, Ge at 2.8 Å", "the far face of Ge, away from the interface, is capped with hydrogen, which the count of atoms includes"], "other_endings": [], "bonding": "shortest distance across 2.01 Å (Ge–N, the film's atom first); contacts within 1.17 times their covalent radii and 0.7 Å of both atoms' shortest: Ge–N 6.7 per nm² at 2.01 Å, Ge–Sr 6.7 per nm² at 3.33 Å", "structure": {"cell_A": [[3.877, 0.0, 0.0], [0.0, 3.877, 0.0], [0.0, 0.0, 60.48]], "symbols": "Sr N Ti N N Ti N Sr Sr N Ti N N Ti N Sr Sr N Ti N N Ti N Sr Ge Ge Ge Ge Ge Ge Ge Ge Ge Ge Ge Ge Ge Ge Ge Ge H H", "substrate_atoms": 24, "positions_from_the_learned_potential_A": [[0.01, 1.94, 7.73], [1.94, 0.0, 7.89], [1.94, 0.0, 9.71], [3.87, 0.0, 10.37], [1.93, 1.94, 10.37], [3.88, 1.94, 11.02], [0.0, 1.94, 12.85], [1.94, 0.0, 12.96], [0.0, 1.94, 15.45], [1.94, 0.0, 15.56], [1.94, 0.0, 17.38], [0.0, 0.0, 18.05], [1.94, 1.94, 18.05], [0.0, 1.94, 18.72], [0.0, 1.94, 20.54], [1.94, 0.0, 20.65], [0.0, 1.94, 23.14], [1.94, 0.0, 23.25], [1.94, 0.0, 25.07], [3.88, 0.01, 25.75], [1.94, 1.94, 25.76], [0.0, 1.96, 26.4], [0.0, 1.89, 28.24], [1.95, 0.14, 28.42], [0.02, 3.51, 51.78], [1.95, 3.49, 50.36], [1.95, 1.55, 48.92], [0.01, 1.55, 47.46], [0.01, 3.49, 46.01], [1.95, 3.49, 44.55], [1.95, 1.55, 43.1], [0.01, 1.55, 41.64], [0.01, 3.49, 40.19], [1.95, 3.49, 38.73], [1.95, 1.55, 37.27], [0.01, 1.55, 35.82], [0.01, 3.49, 34.36], [1.95, 3.44, 32.9], [1.95, 1.51, 31.4], [0.01, 2.4, 30.14], [0.01, 2.34, 52.75], [0.01, 0.82, 52.72]], "relaxed_positions_A": [[0.01, 1.94, 7.73], [1.94, 0.0, 7.89], [1.94, 0.0, 9.71], [3.87, 0.0, 10.37], [1.93, 1.94, 10.37], [3.88, 1.94, 11.02], [0.0, 1.94, 12.85], [1.94, 0.0, 12.96], [0.0, 1.94, 15.45], [1.94, 0.0, 15.56], [1.94, 0.0, 17.38], [0.0, 0.0, 18.05], [1.94, 1.94, 18.05], [0.0, 1.94, 18.72], [0.0, 1.94, 20.54], [1.94, 0.0, 20.65], [0.0, 1.94, 23.14], [1.94, 0.0, 23.25], [1.94, -0.0, 25.07], [3.88, -0.01, 25.71], [1.94, 1.93, 25.73], [0.0, 1.93, 26.39], [0.0, 1.88, 28.22], [1.94, 0.12, 28.43], [0.02, 3.55, 51.78], [1.95, 3.53, 50.36], [1.95, 1.59, 48.91], [0.01, 1.59, 47.46], [0.01, 3.53, 46.0], [1.95, 3.53, 44.55], [1.95, 1.59, 43.09], [0.01, 1.59, 41.64], [0.01, 3.53, 40.18], [1.95, 3.53, 38.73], [1.95, 1.59, 37.27], [0.01, 1.59, 35.82], [0.01, 3.53, 34.36], [1.94, 3.49, 32.91], [1.94, 1.55, 31.42], [0.0, 2.41, 30.15], [0.01, 2.38, 52.74], [0.01, 0.86, 52.71]], "largest_force_eV_per_A": 0.021}, "notes_on_the_results": {"warnings": ["Alone, the slab of Ge has states deep in its gap, as a face that isn't fully reconstructed does. Its bare levels, the dipole and the work may therefore be far from a real surface's, and so may the line-up where the crystals hardly bond.", "In r²SCAN's narrower gaps the two crystals' bands overlap, so charge that passes between them may make the offsets too small."]}, "run_times": ["structure search with the learned potential PET-MAD and D3 (42 atoms): 63 s on 16 vCPUs (AMD EPYC).", "r²SCAN+rVV10 potentials and edges of a bulk crystal in our DFT code, 2 runs (2 to 8 atoms): 3 to 14 s each on 16 vCPUs (AMD EPYC).", "HSE06 band edges of a bulk crystal in our DFT code, 2 runs (2 to 8 atoms): 4 s each on 16 vCPUs (AMD EPYC).", "r²SCAN+rVV10 relaxation of a slab in our DFT code, 3 runs (18 to 42 atoms): 35 to 119 s each on 16 vCPUs (AMD EPYC, Intel Xeon).", "r²SCAN+rVV10 single point of a slab in our DFT code, 3 runs (18 to 42 atoms): 13 to 79 s each on 16 vCPUs (AMD EPYC, Intel Xeon)."]}